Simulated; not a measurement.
{"series": "Paramagnetic pairs with Zn on a site of Ga in crystalline InGaZnO₄, with Ga and Zn ordered in rows, at the charge +1", "what_changes": "its partner (a small v is a vacancy)", "about": "These values are gathered from the members' own records, and the series may have further members that aren't given here. A pair of members is compared in the methods that have both. The methods disagree on it if two put it in opposite orders, each by more than any stated margin, and it's otherwise too close to tell if one is within that margin. Signs are counted likewise. A percentage is null where the mean size is within the margin. Agreement between methods doesn't show that they're right.", "quantities": [{"quantity": "the principal hyperfine coupling of ⁶⁹Ga, for the shell and along the axis where it's largest in HSE06, in MHz", "methods_and_checks": ["These are calculated by DFT in VASP, in HSE06, a dielectric-dependent PBE0, r²SCAN and PBEsol, all at HSE06's static structure, with no spin–orbit coupling. Even in the hybrids, a small isotropic part can be off by tens of per cent or more for that reason, as each record's tests on radicals show. Each cell has one k-point. For the same spin density a coupling goes as 1/S. Against measured couplings, HSE06's median error in size was 7% for nuclei other than transition-metal guests' own, which passed our check, and 39% for those, which missed it: d³ and d⁵ ions were too small, and the d⁷ and d⁸ ions of Co, Ni and Cu too large."], "members": [{"member": "Ga_Zn, S = 1/2", "HSE06": -71.5, "DD-PBE0": -70.9, "r²SCAN": -62.4, "PBEsol": -45.4}, {"member": "H_i, S = 1/2", "HSE06": -69.6, "DD-PBE0": -69.0, "r²SCAN": -54.9, "PBEsol": -40.9}, {"member": "Hf_In, S = 1/2", "note": "on site 1 of In's 2 kinds (6 O at a mean 2.19 Å in the crystal)", "HSE06": -69.4, "DD-PBE0": -68.8, "r²SCAN": -65.7}, {"member": "Li_Zn, S = 1/2", "HSE06": -19.7, "DD-PBE0": -19.5, "r²SCAN": -25.0, "PBEsol": -21.1}, {"member": "N_O, S = 1/2", "note": "on site 1 of O's 4 kinds (2 Ga and 2 Zn at a mean 1.99 Å in the crystal); never the lowest charge", "HSE06": -77.8, "DD-PBE0": -77.4, "r²SCAN": -84.5, "PBEsol": -66.6}, {"member": "Si_Ga, S = 1/2", "HSE06": -73.2, "DD-PBE0": -72.5, "r²SCAN": -64.1, "PBEsol": -49.5}, {"member": "Sn_Ga, S = 1/2", "HSE06": -72.8, "DD-PBE0": -72.1, "r²SCAN": -61.1, "PBEsol": -46.3}, {"member": "Sn_In, S = 1/2", "note": "on site 1 of In's 2 kinds (6 O at a mean 2.19 Å in the crystal)", "HSE06": -70.8, "DD-PBE0": -70.2, "r²SCAN": -64.0}, {"member": "W_In, S = 1/2", "note": "on site 2 of In's 2 kinds (6 O at a mean 2.19 Å in the crystal); the PAW file's error in its metal's a is large. In PBEsol this coupling differs between the one k-point and a mesh by 20% of the larger.", "HSE06": 35.2, "DD-PBE0": 35.2, "r²SCAN": 44.1, "PBEsol": 37.1}, {"member": "Zn_Ga, S = 3/2", "note": "perhaps not the lowest state. ", "HSE06": -23.4, "DD-PBE0": -23.2, "r²SCAN": -18.3, "PBEsol": -13.1}]}, {"quantity": "the principal hyperfine coupling of ¹¹⁵In, for the shell and along the axis where it's largest in HSE06, in MHz", "methods_and_checks": ["These are calculated by DFT in VASP, in HSE06, a dielectric-dependent PBE0, r²SCAN and PBEsol, all at HSE06's static structure, with no spin–orbit coupling. Even in the hybrids, a small isotropic part can be off by tens of per cent or more for that reason, as each record's tests on radicals show. Each cell has one k-point. For the same spin density a coupling goes as 1/S. Against measured couplings, HSE06's median error in size was 7% for nuclei other than transition-metal guests' own, which passed our check, and 39% for those, which missed it: d³ and d⁵ ions were too small, and the d⁷ and d⁸ ions of Co, Ni and Cu too large."], "members": [{"member": "Ga_Zn, S = 1/2", "HSE06": -13.5, "DD-PBE0": -13.0, "r²SCAN": -23.1, "PBEsol": -18.4}, {"member": "H_i, S = 1/2", "HSE06": -24.3, "DD-PBE0": -23.4, "r²SCAN": -39.6, "PBEsol": -32.5}, {"member": "Hf_In, S = 1/2", "note": "on site 1 of In's 2 kinds (6 O at a mean 2.19 Å in the crystal)", "HSE06": -13.6, "DD-PBE0": -13.3, "r²SCAN": -16.2}, {"member": "Li_Zn, S = 1/2", "HSE06": -1.44, "DD-PBE0": -1.38, "r²SCAN": -3.79, "PBEsol": -5.21}, {"member": "N_O, S = 1/2", "note": "on site 1 of O's 4 kinds (2 Ga and 2 Zn at a mean 1.99 Å in the crystal); never the lowest charge", "HSE06": -39.5, "DD-PBE0": -38.8, "r²SCAN": -45.8, "PBEsol": -39.7}, {"member": "Si_Ga, S = 1/2", "HSE06": -17.2, "DD-PBE0": -16.7, "r²SCAN": -29.3, "PBEsol": -25.9}, {"member": "Sn_Ga, S = 1/2", "HSE06": -18.2, "DD-PBE0": -17.5, "r²SCAN": -33.3, "PBEsol": -29.2}, {"member": "Sn_In, S = 1/2", "note": "on site 1 of In's 2 kinds (6 O at a mean 2.19 Å in the crystal)", "HSE06": -14.2, "DD-PBE0": -13.8, "r²SCAN": -19.7}, {"member": "W_In, S = 1/2", "note": "on site 2 of In's 2 kinds (6 O at a mean 2.19 Å in the crystal); the PAW file's error in its metal's a is large", "HSE06": 348.0, "DD-PBE0": 346.0, "r²SCAN": 451.0, "PBEsol": 673.0}, {"member": "Zn_Ga, S = 3/2", "note": "perhaps not the lowest state. ", "HSE06": -16.1, "DD-PBE0": -15.6, "r²SCAN": -23.2, "PBEsol": -18.8}]}, {"quantity": "the principal hyperfine coupling of ¹⁷O, for the shell and along the axis where it's largest in HSE06, in MHz", "methods_and_checks": ["These are calculated by DFT in VASP, in HSE06, a dielectric-dependent PBE0, r²SCAN and PBEsol, all at HSE06's static structure, with no spin–orbit coupling. Even in the hybrids, a small isotropic part can be off by tens of per cent or more for that reason, as each record's tests on radicals show. Each cell has one k-point. For the same spin density a coupling goes as 1/S. Against measured couplings, HSE06's median error in size was 7% for nuclei other than transition-metal guests' own, which passed our check, and 39% for those, which missed it: d³ and d⁵ ions were too small, and the d⁷ and d⁸ ions of Co, Ni and Cu too large."], "members": [{"member": "Ga_Zn, S = 1/2", "HSE06": -282.0, "DD-PBE0": -282.0, "r²SCAN": -226.0, "PBEsol": -126.0}, {"member": "H_i, S = 1/2", "HSE06": -280.0, "DD-PBE0": -281.0, "r²SCAN": -207.0, "PBEsol": -121.0}, {"member": "Hf_In, S = 1/2", "note": "on site 1 of In's 2 kinds (6 O at a mean 2.19 Å in the crystal)", "HSE06": -305.0, "DD-PBE0": -305.0, "r²SCAN": -294.0}, {"member": "Li_Zn, S = 1/2", "HSE06": -242.0, "DD-PBE0": -241.0, "r²SCAN": -249.0, "PBEsol": -172.0}, {"member": "N_O, S = 1/2", "note": "on site 1 of O's 4 kinds (2 Ga and 2 Zn at a mean 1.99 Å in the crystal); never the lowest charge", "HSE06": -152.0, "DD-PBE0": -151.0, "r²SCAN": -159.0, "PBEsol": -122.0}, {"member": "Si_Ga, S = 1/2", "HSE06": -293.0, "DD-PBE0": -294.0, "r²SCAN": -253.0, "PBEsol": -147.0}, {"member": "Sn_Ga, S = 1/2", "HSE06": -294.0, "DD-PBE0": -294.0, "r²SCAN": -240.0, "PBEsol": -138.0}, {"member": "Sn_In, S = 1/2", "note": "on site 1 of In's 2 kinds (6 O at a mean 2.19 Å in the crystal)", "HSE06": -295.0, "DD-PBE0": -295.0, "r²SCAN": -259.0}, {"member": "W_In, S = 1/2", "note": "on site 2 of In's 2 kinds (6 O at a mean 2.19 Å in the crystal); the PAW file's error in its metal's a is large", "HSE06": -14.1, "DD-PBE0": -14.1, "r²SCAN": -18.7, "PBEsol": -15.8}, {"member": "Zn_Ga, S = 3/2", "note": "perhaps not the lowest state. ", "HSE06": -101.0, "DD-PBE0": -101.0, "r²SCAN": -95.5, "PBEsol": -29.0}]}, {"quantity": "the principal hyperfine coupling of ⁶⁷Zn, for the shell and along the axis where it's largest in HSE06, in MHz", "methods_and_checks": ["These are calculated by DFT in VASP, in HSE06, a dielectric-dependent PBE0, r²SCAN and PBEsol, all at HSE06's static structure, with no spin–orbit coupling. Even in the hybrids, a small isotropic part can be off by tens of per cent or more for that reason, as each record's tests on radicals show. Each cell has one k-point. For the same spin density a coupling goes as 1/S. Against measured couplings, HSE06's median error in size was 7% for nuclei other than transition-metal guests' own, which passed our check, and 39% for those, which missed it: d³ and d⁵ ions were too small, and the d⁷ and d⁸ ions of Co, Ni and Cu too large."], "members": [{"member": "Ga_Zn, S = 1/2", "HSE06": -28.0, "DD-PBE0": -27.8, "r²SCAN": -30.2, "PBEsol": -20.8}, {"member": "H_i, S = 1/2", "HSE06": -25.9, "DD-PBE0": -25.7, "r²SCAN": -27.8, "PBEsol": -19.0}, {"member": "Hf_In, S = 1/2", "note": "on site 1 of In's 2 kinds (6 O at a mean 2.19 Å in the crystal)", "HSE06": -13.4, "DD-PBE0": -13.3, "r²SCAN": -15.2}, {"member": "Li_Zn, S = 1/2", "HSE06": -5.48, "DD-PBE0": -5.42, "r²SCAN": -7.02, "PBEsol": -6.87}, {"member": "N_O, S = 1/2", "note": "on site 1 of O's 4 kinds (2 Ga and 2 Zn at a mean 1.99 Å in the crystal); never the lowest charge", "HSE06": 19.3, "DD-PBE0": 19.4, "r²SCAN": 16.7, "PBEsol": 23.3}, {"member": "Si_Ga, S = 1/2", "HSE06": -22.7, "DD-PBE0": -22.6, "r²SCAN": -25.9, "PBEsol": -18.3}, {"member": "Sn_Ga, S = 1/2", "HSE06": -19.9, "DD-PBE0": -19.8, "r²SCAN": -23.6, "PBEsol": -16.8}, {"member": "Sn_In, S = 1/2", "note": "on site 1 of In's 2 kinds (6 O at a mean 2.19 Å in the crystal)", "HSE06": -21.4, "DD-PBE0": -21.3, "r²SCAN": -22.4}, {"member": "W_In, S = 1/2", "note": "on site 2 of In's 2 kinds (6 O at a mean 2.19 Å in the crystal); the PAW file's error in its metal's a is large", "HSE06": 5.72, "DD-PBE0": 5.74, "r²SCAN": 6.52, "PBEsol": 4.31}, {"member": "Zn_Ga, S = 3/2", "note": "perhaps not the lowest state. ", "HSE06": -13.3, "DD-PBE0": -13.2, "r²SCAN": -20.5, "PBEsol": -20.5}]}]}